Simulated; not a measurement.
{"formula": "La3AuSnSe7", "space_group": "P6_3", "property": "band gap", "method": {"name": "HSE06, without phonons or spin–orbit coupling, but for the values that name the coupling", "program": "dft", "known_error": "In our tests on 150 semiconductors to which it gave 1 to 4 eV, HSE06 missed the measured gap by 0.3 eV on average, and was up to about 1 eV too narrow in ionic ones."}, "notes": ["HSE06's band edges were sought on its k-mesh, at points where the ground state's bands lie at or near their edges, and where its own levels pointed to a narrower gap. So a place that symmetry doesn't fix is usually taken from those bands, and is only rough.", "The change that spin–orbit coupling makes to the gap is from HSE06 made self-consistent with it.", "In our tests on 16 gaps under 4 eV, HSE06 with the coupling was 0.2 eV narrower than measured on average, and it can be 1 eV narrower in an ionic crystal.", "Coordinates of k are in the reciprocal axes of the conventional cell."], "structure": {"cell": {"a": 10.801, "c": 6.294}, "sites": [["La", "6c", 0.1347, 0.3562, 0], ["Au", "2a", 0, 0, 0.468], ["Sn", "2b", "1/3", "2/3", 0.5823], ["Se", "2b", "1/3", "2/3", 0.1869], ["Se", "6c", 0.0879, 0.5721, 0.7493], ["Se", "6c", 0.1032, 0.2688, 0.4811]], "relaxed_in": "r²SCAN+rVV10", "starting_structure": "a guess, made by putting other elements into another crystal's structure, and relaxing or resizing it with learned potentials"}, "values": {"band_gap_eV": 2.18, "gap_type": "direct", "valence_top_at": "near k = (0, 0, 0.33)", "conduction_bottom_at": "near k = (0, 0, 0.33)", "least_direct_gap_eV": 2.18, "band_gap_with_spin_orbit_eV": 2.08, "gap_type_with_spin_orbit": "indirect, but nearly direct", "least_direct_gap_with_spin_orbit_eV": 2.11}, "ground_state": {"method": "r²SCAN+rVV10", "program": "dft", "energy_above_hull_meV_per_atom": 0, "band_gap_eV": 1.67, "band_gap_with_spin_orbit_eV": 1.6, "magnetic_order": "none"}, "run_times": {"this_property": ["HSE06 single point with band energies (24 atoms, 36 k-points, bands at 3 k-points): 1.8 min on 32 vCPUs (AMD EPYC).", "HSE06 single point with band energies (24 atoms, 12 k-points, bands at 1 k-point): 50 s on 16 vCPUs (AMD EPYC).", "HSE06+SOC single point with band energies (24 atoms, 12 k-points, bands at 1 k-point): 4.1 min on 32 vCPUs (AMD EPYC).", "Together these used 3.3 vCPU-hours."]}}